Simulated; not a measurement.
{"material": "F-43m InP(111)B on R3m MoS₂(0001)", "family": "junctions of semiconductors and insulators", "design": {"substrate": "MoS2 R3m", "film": "InP", "fit": 1}, "method": "One abrupt interface between two stoichiometric slabs in vacuum, at 0 K, with the film strained to the substrate. Indices are on the axes of each space group's standard setting. Each crystal was relaxed beforehand in r²SCAN+rVV10 in VASP. The learned potential PET-MAD ranked its faces and endings, and with D3 chose the arrangement, and but for magnetic metals and some other magnets set the film's thinning and inner displacements and each slab's far face, which DFT holds as they are. r²SCAN+rVV10 in our DFT code (PAW, 480 eV, dipole correction) relaxed up to 6 Å on each side of the interface, and the same atoms of each slab alone, for up to three pairs of endings. The values are those of the pair with the highest work of separation less the cost of its two cuts, which is the potential's less what the bare slabs gain in DFT. Band edges are those of the unstrained bulk crystals in HSE06, plus any spin–orbit shift from r²SCAN in VASP, lined up by the atoms' potentials in each slab's middle, and followed to the interface along any field there.", "check_against_measurements": {"summary": "The valence offsets were compared with published measurements on 103 pairs, whatever face was measured, and the conduction offsets on 40, many of them derived from measured gaps. They were 0.91 and 0.93 eV off (root mean square). Half of the valence offsets were within 0.38 eV, but 19 missed by over 1 eV, and the worst by 3.9 eV. Sorted afterwards, those with a face that is said to be made neutral by a partly filled plane, or with a warning of a field, did no better than predicting no change, and those with a gap of over 6 eV were about 1.2 eV off. The work and the dipole are unchecked. About a fifth of the library was added after this comparison: most of its magnets, ordered alloys and semimetals, every crystal of over 24 atoms, and those with Pr, Nd or a noble gas.", "properties": {"valence offset": {"bar": "missed, with a mean error in a change of 0.92 eV, against a bar of 0.35 and 1.76 for predicting no change", "least_change_taken_as_resolved": "0.95 eV"}, "conduction offset": {"bar": "missed, with a mean error in a change of 0.70 eV, against a bar of 0.35 and 1.42 for predicting no change", "least_change_taken_as_resolved": "0.95 eV"}}}, "known_limit": "Our DFT code often warns that a k-mesh, which is shifted off Γ, lacks the crystal's symmetry. For 107 bulk crystals with that warning, the HSE06 gaps were within 0.1 eV of VASP's. Its effect on the slabs is untested.", "warnings": ["Nothing tests how far the two crystals would react in time, or whether this interface could be grown. Other faces, endings or oxygen contents can give very different values."], "caution": "Some of these results are doubtful; see the notes after them.", "substrate": {"formula": "MoS2", "space_group": "R3m", "lattice_lengths_A": [3.178, 3.178, 18.608], "face": "(0001)", "cells_in_the_ending": 1, "outer_planes_before_relaxing": "S, Mo at 1.6 Å", "on_the_relaxed_bare_face": "each element's outermost atom lies at a depth of 0.0 Å for S and 1.6 Å for Mo", "hse06_gap_eV": 1.41, "r2scan_rvv10_gap_without_spin_orbit_coupling_eV": 1.02, "spin_orbit_coupling_included": true, "bare_ionisation_energy_eV": 5.74, "bare_electron_affinity_eV": 4.33}, "film": {"formula": "InP", "space_group": "F-43m", "lattice_lengths_A": [5.886, 5.886, 5.886], "face": "(111)B", "cells_in_the_ending": 4, "outer_planes_before_relaxing": "In, P₄ at 2.5 Å", "on_the_relaxed_bare_face": "each element's outermost atom lies at a depth of 0.0 Å for In and 1.0 Å for P", "note": "The lattice lengths are the unstrained crystal's, and the bare levels the strained film's.", "hse06_gap_eV": 1.38, "r2scan_rvv10_gap_without_spin_orbit_coupling_eV": 1.06, "spin_orbit_coupling_included": true, "bare_ionisation_energy_eV": 5.15, "bare_electron_affinity_eV": 3.76}, "fit": "4 cells of InP(111)B on 7 of MoS₂(0001), with [1-10] along [41-50], in 61.2 Å² and 140 atoms; the film is strained by +1.0% and +1.0% in the plane and −0.6% along its normal", "values": {"valence_offset_eV": 0.82, "conduction_offset_eV": 0.79, "work_of_separation_J_per_m2": 0.35, "shortest_distance_across_A": 2.62, "interface_dipole_eV": 0.23, "alignment": "staggered (type II), with the lower conduction edge in MoS₂ and the higher valence edge in InP"}, "standard_errors": {}, "definitions": {"valence_offset_eV": "The film's valence edge less the substrate's.", "conduction_offset_eV": "The film's conduction edge less the substrate's.", "work_of_separation_J_per_m2": "The energy to part the interface into two relaxed slabs, with the film still strained.", "shortest_distance_across_A": "The shortest distance between an atom of the substrate and one of the film.", "interface_dipole_eV": "How far joining raises the film's levels against the substrate's, from where a common vacuum level puts them."}, "search": ["the learned potential PET-MAD, with D3's dispersion, relaxed 32 placings of 2 pairs of endings, and has a work of separation of 0.41 J/m² for this one", "MoS₂ ends, before relaxing and in one cell of its face, in S, Mo at 1.6 Å", "InP(111)B is made neutral by a partly filled outer plane, and ends, before relaxing and in 4 cells of its face, in In, P₄ at 2.5 Å"], "other_endings": ["in the same DFT with InP ending in P₃, In₄ at 0.8 Å, which ranks 0.44 J/m² behind: valence offset +0.10 eV, conduction offset +0.07 eV, dipole +0.73 eV and work of separation 0.04 J/m², with a bare ionisation energy of 6.36 eV for InP and P–S nearest across (its joined cell's furthest atom, of In, moved 0.87 Å; less sure, for states deep in a bare slab's gap)"], "bonding": "shortest distance across 2.62 Å (In–S, the film's atom first); contacts within 1.17 times their covalent radii and 0.7 Å of both atoms' shortest: In–S 1.6 per nm² at 2.62 Å", "structure": {"cell_A": [[-1.589, 8.256, 0.0], [-6.355, -5.504, 0.0], [0.0, 0.0, 60.48]], "symbols": "S Mo S S Mo S S Mo S S Mo S S Mo S S Mo S S Mo S S Mo S S Mo S S Mo S S Mo S S Mo S S Mo S S Mo S S Mo S S Mo S S Mo S S Mo S S Mo S S Mo S S Mo S S Mo S S Mo S S Mo S S Mo S S Mo S S Mo S S Mo S In In In P P P P In In In In P P P P In In In In P P P P In In In In P P P P In In In In P P P P In In In In P P P P In In In In P P P P In", "substrate_atoms": 84, "positions_from_the_learned_potential_A": [[-3.18, -1.83, 7.33], [-3.18, 0.01, 8.89], [-3.18, -1.82, 10.44], [-4.77, -2.75, 13.48], [-4.77, -0.92, 15.03], [-4.77, -2.75, 16.58], [-4.77, -0.92, 19.68], [-3.18, -1.83, 21.23], [-4.77, -0.92, 22.79], [-3.17, -1.85, 25.81], [-3.17, -0.02, 27.37], [-3.17, -1.85, 28.94], [-4.77, 0.93, 7.33], [-4.77, 2.76, 8.89], [-4.77, 0.93, 10.44], [-6.36, 0.0, 13.48], [-6.36, 1.83, 15.03], [-6.36, 0.0, 16.58], [-6.36, 1.83, 19.68], [-4.77, 0.92, 21.23], [-6.36, 1.83, 22.79], [-4.76, 0.91, 25.81], [-4.76, 2.74, 27.37], [-4.76, 0.91, 28.92], [-1.59, 0.93, 7.33], [-1.59, 2.76, 8.89], [-1.59, 0.93, 10.44], [-3.18, 0.0, 13.48], [-3.18, 1.83, 15.03], [-3.18, 0.0, 16.58], [-3.18, 1.83, 19.68], [-1.59, 0.92, 21.23], [-3.18, 1.83, 22.79], [-1.59, 0.9, 25.81], [-1.62, 2.72, 27.36], [-1.59, 0.9, 28.93], [-3.18, 3.68, 7.33], [-3.18, 5.51, 8.89], [-3.18, 3.68, 10.44], [-4.77, 2.75, 13.48], [-4.77, 4.59, 15.03], [-4.77, 2.75, 16.58], [-4.77, 4.59, 19.68], [-3.18, 3.67, 21.23], [-4.77, 4.59, 22.79], [-3.18, 3.66, 25.81], [-3.17, 5.49, 27.37], [-3.19, 3.66, 28.93], [-6.36, 3.68, 7.33], [-4.77, -2.74, 8.89], [-6.36, 3.68, 10.44], [-0.0, 0.0, 13.48], [-6.36, -3.67, 15.03], [-7.94, 2.75, 16.58], [-6.36, -3.67, 19.68], [-6.36, 3.67, 21.23], [-6.36, -3.67, 22.79], [-6.35, 3.65, 25.81], [-4.73, -2.78, 27.36], [-6.35, 3.64, 28.93], [-6.36, -1.83, 7.33], [-6.36, 0.01, 8.89], [-6.36, -1.82, 10.44], [-1.59, 2.75, 13.48], [-1.59, 4.59, 15.03], [-1.59, 2.75, 16.58], [-1.59, 4.59, 19.68], [-6.36, -1.83, 21.23], [-1.59, 4.59, 22.79], [-6.35, -1.85, 25.82], [-6.35, 0.02, 27.36], [-6.35, -1.85, 28.85], [-1.59, 6.43, 7.33], [-0.0, 0.01, 8.89], [-1.59, 6.43, 10.44], [-3.18, 5.5, 13.48], [-1.59, -0.92, 15.03], [-3.18, 5.5, 16.58], [-1.59, -0.92, 19.68], [-1.59, 6.42, 21.23], [-1.59, -0.92, 22.79], [-1.59, 6.41, 25.81], [-1.59, 8.24, 27.37], [-1.59, 6.41, 28.93], [-4.63, 2.59, 53.15], [-3.89, -1.24, 53.15], [-0.95, 1.32, 53.15], [-1.39, -1.15, 53.04], [-2.28, 3.44, 53.04], [-5.8, 0.38, 53.04], [-4.74, -3.7, 52.98], [-2.36, 3.2, 50.45], [-1.55, -0.96, 50.45], [-4.74, -3.7, 50.37], [-5.56, 0.43, 50.45], [-7.13, 2.26, 49.59], [-6.34, -1.86, 49.59], [-3.16, 0.89, 49.6], [-3.94, 5.02, 49.59], [-6.34, -1.86, 47.04], [-7.13, 2.27, 47.04], [-3.95, 5.02, 47.04], [-3.16, 0.89, 47.04], [-4.75, 2.73, 46.22], [-3.95, -1.4, 46.22], [-0.78, 1.35, 46.22], [-1.57, 5.48, 46.22], [-3.95, -1.4, 43.66], [-4.75, 2.73, 43.66], [-1.57, 5.48, 43.66], [-0.77, 1.35, 43.66], [-2.36, 3.18, 42.84], [-1.57, -0.94, 42.84], [-4.75, -3.7, 42.84], [-5.54, 0.43, 42.84], [-1.57, -0.94, 40.29], [-2.36, 3.18, 40.29], [-5.54, 0.43, 40.29], [-4.75, -3.7, 40.29], [-6.34, -1.86, 39.46], [-7.13, 2.27, 39.46], [-3.95, 5.02, 39.46], [-3.16, 0.89, 39.46], [-7.13, 2.27, 36.91], [-6.34, -1.86, 36.91], [-3.16, 0.89, 36.91], [-3.95, 5.02, 36.91], [-3.95, -1.4, 36.18], [-4.75, 2.73, 35.89], [-1.57, 5.48, 36.18], [-0.78, 1.34, 36.18], [-4.75, 2.73, 33.14], [-3.8, -1.36, 33.65], [-0.83, 1.19, 33.65], [-1.68, 5.6, 33.65], [-1.57, -0.94, 32.53], [-2.19, 3.21, 32.74], [-5.6, 0.28, 32.73], [-4.86, -3.56, 32.74], [-6.34, -1.86, 31.41]], "relaxed_positions_A": [[-3.18, -1.83, 7.33], [-3.18, 0.01, 8.89], [-3.18, -1.82, 10.44], [-4.77, -2.75, 13.48], [-4.77, -0.92, 15.03], [-4.77, -2.75, 16.58], [-4.77, -0.92, 19.68], [-3.18, -1.83, 21.23], [-4.77, -0.92, 22.79], [-3.17, -1.85, 25.85], [-3.18, -0.02, 27.41], [-3.18, -1.85, 28.97], [-4.77, 0.93, 7.33], [-4.77, 2.76, 8.89], [-4.77, 0.93, 10.44], [-6.36, 0.0, 13.48], [-6.36, 1.83, 15.03], [-6.36, 0.0, 16.58], [-6.36, 1.83, 19.68], [-4.77, 0.92, 21.23], [-6.36, 1.83, 22.79], [-4.76, 0.9, 25.84], [-4.77, 2.74, 27.4], [-4.77, 0.91, 28.96], [-1.59, 0.93, 7.33], [-1.59, 2.76, 8.89], [-1.59, 0.93, 10.44], [-3.18, 0.0, 13.48], [-3.18, 1.83, 15.03], [-3.18, 0.0, 16.58], [-3.18, 1.83, 19.68], [-1.59, 0.92, 21.23], [-3.18, 1.83, 22.79], [-1.6, 0.89, 25.85], [-1.61, 2.72, 27.39], [-1.6, 0.9, 28.97], [-3.18, 3.68, 7.33], [-3.18, 5.51, 8.89], [-3.18, 3.68, 10.44], [-4.77, 2.75, 13.48], [-4.77, 4.59, 15.03], [-4.77, 2.75, 16.58], [-4.77, 4.59, 19.68], [-3.18, 3.67, 21.23], [-4.77, 4.59, 22.79], [-3.19, 3.66, 25.84], [-3.18, 5.49, 27.41], [-3.19, 3.65, 28.96], [-6.36, 3.68, 7.33], [-4.77, -2.74, 8.89], [-6.36, 3.68, 10.44], [0.0, 0.0, 13.48], [-6.36, -3.67, 15.03], [-7.94, 2.75, 16.58], [-6.36, -3.67, 19.68], [-6.36, 3.67, 21.23], [-6.36, -3.67, 22.79], [-6.36, 3.64, 25.84], [-4.75, -2.78, 27.39], [-6.35, 3.65, 28.96], [-6.36, -1.83, 7.33], [-6.36, 0.01, 8.89], [-6.36, -1.82, 10.44], [-1.59, 2.75, 13.48], [-1.59, 4.59, 15.03], [-1.59, 2.75, 16.58], [-1.59, 4.59, 19.68], [-6.36, -1.83, 21.23], [-1.59, 4.59, 22.79], [-6.36, -1.85, 25.85], [-6.36, 0.01, 27.39], [-6.36, -1.85, 28.89], [-1.59, 6.43, 7.33], [-0.0, 0.01, 8.89], [-1.59, 6.43, 10.44], [-3.18, 5.5, 13.48], [-1.59, -0.92, 15.03], [-3.18, 5.5, 16.58], [-1.59, -0.92, 19.68], [-1.59, 6.42, 21.23], [-1.59, -0.92, 22.79], [-1.6, 6.41, 25.85], [-1.59, 8.24, 27.41], [-1.59, 6.41, 28.97], [-4.63, 2.6, 53.16], [-3.89, -1.22, 53.16], [-0.94, 1.33, 53.15], [-1.39, -1.13, 53.05], [-2.27, 3.45, 53.05], [-5.8, 0.39, 53.05], [-4.74, -3.68, 52.99], [-2.35, 3.21, 50.46], [-1.55, -0.94, 50.46], [-4.74, -3.68, 50.38], [-5.55, 0.44, 50.46], [-7.13, 2.27, 49.6], [-6.34, -1.85, 49.59], [-3.15, 0.9, 49.61], [-3.94, 5.03, 49.6], [-6.33, -1.85, 47.05], [-7.13, 2.28, 47.05], [-3.95, 5.03, 47.05], [-3.16, 0.9, 47.05], [-4.74, 2.74, 46.22], [-3.95, -1.39, 46.22], [-0.77, 1.36, 46.22], [-1.57, 5.49, 46.22], [-3.95, -1.39, 43.67], [-4.74, 2.74, 43.67], [-1.57, 5.49, 43.67], [-0.77, 1.36, 43.67], [-2.36, 3.2, 42.85], [-1.57, -0.93, 42.85], [-4.74, -3.68, 42.85], [-5.54, 0.44, 42.85], [-1.57, -0.93, 40.3], [-2.36, 3.2, 40.3], [-5.54, 0.44, 40.3], [-4.74, -3.68, 40.3], [-6.33, -1.85, 39.47], [-7.13, 2.28, 39.47], [-3.95, 5.03, 39.47], [-3.16, 0.9, 39.47], [-7.13, 2.28, 36.92], [-6.33, -1.85, 36.92], [-3.16, 0.9, 36.92], [-3.95, 5.03, 36.92], [-3.94, -1.39, 36.16], [-4.74, 2.74, 35.9], [-1.57, 5.5, 36.16], [-0.77, 1.35, 36.17], [-4.75, 2.71, 33.2], [-3.78, -1.36, 33.64], [-0.83, 1.18, 33.65], [-1.7, 5.61, 33.64], [-1.57, -0.94, 32.46], [-2.22, 3.21, 32.73], [-5.6, 0.28, 32.71], [-4.84, -3.58, 32.73], [-6.35, -1.88, 31.51]], "largest_force_eV_per_A": 0.061}, "notes_on_the_results": {"warnings": ["InP's bare levels, and so the dipole, are those of its partly filled plane, and may be far from a real surface's. So may the line-up, where the crystals hardly bond.", "The joined cell has rearranged, moving an atom of In in InP by 2.8 Å, and another search could end elsewhere.", "Alone, the slab of InP has rearranged, moving an atom of In by 2.8 Å, much as in the joined cell. Its bare levels are that slab's, and the work is measured against it."]}, "run_times": ["structure search with the learned potential PET-MAD and D3 (140 atoms): 300 s on 16 vCPUs (Intel Xeon).", "r²SCAN+rVV10 potentials and edges of a bulk crystal in our DFT code, 2 runs (2 to 3 atoms): 9 to 13 s each on 16 vCPUs (AMD EPYC, Intel Xeon).", "HSE06 band edges of a bulk crystal in our DFT code, 2 runs (2 to 3 atoms): 17 to 19 s each on 16 vCPUs (AMD EPYC, Intel Xeon).", "r²SCAN+rVV10 relaxation of a slab in our DFT code, 5 runs (56 to 140 atoms): 33 to 228 s each on 16 vCPUs (AMD EPYC).", "r²SCAN+rVV10 single point of a slab in our DFT code, 5 runs (56 to 140 atoms): 43 to 738 s each on 16 vCPUs (AMD EPYC, Intel Xeon)."]}